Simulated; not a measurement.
{"material": "amorphous Sb₂₃As₉Se₆₈", "family": "chalcogenide glasses", "design": {"Ge": 0, "As": 9, "Sb": 23, "Si": 0, "Ga": 0, "chalcogens": {"Se": 100}}, "nominal_atomic_percent": {"Sb": 23, "As": 9, "Se": 68.0}, "method": "One small cell of this glass. Two learned potentials were used, both NEPs fitted to r²SCAN-D3. The second is the first, fitted further with 1,739 structures of Sb with S, Se or Te. The second quenched this cell from the melt, at the density of its own larger glasses. The first's quench, which is also among the runs, only gave the glass's own record its density. r²SCAN-D3 in the DFT code relaxed the atoms without spin, with the volume held, and HSE06 was run on the result. A gap lies between a cell's highest filled and lowest empty levels at Γ. The gap without tail states leaves about four orbitals per hundred atoms out of each band. The formation energy is from the elements' crystals, with no correction. The quench is many orders of magnitude faster than any real melt's, and the glass has no hydrogen or pores, so a deposited film may be denser or lighter. This composition may crystallise or unmix when it is really melted. The potentials' structures are approximate, which can leave the gaps a little too narrow, and the second's haven't been compared with measurements. No glass with Sb and without Ge was compared with measurements.", "check_against_measurements": "None of these values has been checked against measurements.", "atoms_in_the_cell": {"As": 7, "Sb": 19, "Se": 55}, "shows_crystalline_order": false, "formation_energy_ev_per_atom": -0.096, "r2scan_gap_ev": null, "r2scan_gap_without_tail_states_ev": 1.328, "hse06_gap_ev": null, "hse06_gap_without_tail_states_ev": 1.725, "relaxation": {"converged": true, "largest_force_left_ev_per_angstrom": 0.043}, "structure_from_the_learned_potential": {"cubic_cell_side_angstrom": 13.479, "positions_angstrom": {"As": [[4.995, 7.09, 6.094], [11.951, 1.823, 0.686], [0.848, 12.476, 3.911], [4.729, 0.397, 3.111], [2.993, 1.686, 8.593], [6.786, 12.883, 8.275], [0.211, 9.618, 9.683]], "Sb": [[10.164, 4.056, 3.806], [7.58, 0.898, 0.367], [8.992, 6.298, 10.39], [10.002, 2.945, 9.034], [1.661, 9.223, 13.267], [3.156, 3.756, 11.788], [12.462, 1.277, 5.83], [10.697, 12.012, 12.08], [10.524, 6.296, 0.702], [11.963, 6.048, 7.727], [7.258, 7.929, 3.232], [5.729, 6.538, 12.546], [0.703, 13.317, 10.66], [4.904, 9.594, 8.931], [0.53, 6.247, 10.984], [8.378, 8.762, 7.739], [8.198, 12.777, 3.879], [3.657, 6.254, 2.337], [0.743, 8.002, 5.315]], "Se": [[1.33, 7.499, 8.828], [12.716, 11.629, 0.232], [9.432, 1.041, 7.055], [13.244, 4.417, 5.861], [1.207, 3.395, 8.83], [5.452, 9.274, 12.635], [7.31, 9.613, 9.947], [9.251, 10.417, 4.635], [10.775, 1.151, 12.06], [9.611, 3.902, 1.253], [12.787, 8.503, 11.765], [2.122, 10.63, 10.756], [8.897, 12.378, 1.424], [6.633, 1.813, 2.647], [4.07, 4.754, 9.366], [10.511, 8.19, 9.449], [3.991, 8.122, 4.137], [5.805, 11.801, 3.559], [9.807, 7.281, 3.035], [2.688, 6.936, 12.329], [7.498, 2.964, 9.778], [3.89, 4.757, 6.101], [1.618, 10.029, 6.733], [0.527, 7.632, 1.706], [0.345, 0.23, 0.528], [12.466, 12.151, 5.37], [4.678, 12.182, 9.147], [5.626, 6.407, 9.84], [5.4, 3.785, 12.964], [1.506, 13.319, 8.178], [8.538, 7.398, 12.773], [1.227, 1.323, 4.449], [3.839, 0.072, 0.841], [11.73, 8.009, 6.074], [7.459, 0.695, 10.293], [13.11, 2.278, 10.147], [5.774, 1.084, 6.815], [5.892, 9.723, 6.532], [4.128, 9.384, 1.064], [12.622, 4.976, 3.654], [12.008, 11.965, 9.787], [5.657, 12.724, 13.169], [1.869, 3.356, 0.86], [2.692, 11.431, 5.166], [7.692, 2.302, 6.126], [7.173, 6.425, 5.372], [13.471, 9.356, 3.213], [3.379, 4.151, 3.904], [10.953, 1.548, 3.711], [3.445, 1.278, 10.936], [9.605, 4.954, 7.355], [13.282, 3.864, 13.444], [6.261, 5.868, 1.955], [9.509, 10.953, 6.926], [10.866, 4.712, 11.122]]}}, "structure_relaxed_by_dft": {"cubic_cell_side_angstrom": 13.479, "positions_angstrom": {"As": [[5.274, 6.65, 6.53], [11.836, 1.389, 0.681], [0.877, 12.752, 3.782], [4.74, 0.18, 3.04], [2.853, 1.722, 8.228], [6.886, 12.928, 8.149], [0.416, 9.54, 9.549]], "Sb": [[10.22, 4.445, 3.81], [7.692, 0.704, 0.407], [8.839, 6.304, 10.175], [10.335, 2.941, 9.263], [1.659, 9.211, 0.003], [2.773, 3.52, 11.801], [12.69, 1.611, 5.819], [10.584, 12.139, 11.583], [10.128, 6.43, 0.418], [12.429, 5.951, 7.707], [6.977, 7.871, 3.42], [5.305, 6.512, 12.902], [0.528, 13.252, 10.297], [4.702, 9.98, 8.59], [0.696, 6.301, 10.934], [8.135, 8.925, 7.822], [8.237, 12.494, 3.808], [3.655, 5.53, 2.967], [0.471, 8.343, 5.064]], "Se": [[1.889, 7.628, 9.06], [12.419, 11.525, 13.4], [9.967, 0.766, 7.507], [0.131, 4.717, 5.628], [1.327, 3.632, 8.504], [5.273, 9.222, 0.065], [6.991, 10.027, 9.887], [9.258, 10.167, 4.54], [10.82, 1.221, 11.845], [9.761, 4.012, 1.226], [12.904, 8.489, 11.585], [2.021, 11.0, 10.547], [9.195, 12.303, 1.395], [6.617, 1.63, 2.596], [4.773, 4.481, 9.695], [10.18, 8.388, 9.632], [3.972, 7.463, 4.665], [5.846, 11.581, 3.352], [9.51, 7.627, 2.669], [2.307, 6.675, 13.054], [7.638, 2.901, 9.76], [4.285, 4.395, 6.663], [1.442, 10.268, 6.565], [13.446, 8.112, 1.665], [0.276, 0.003, 0.255], [12.448, 12.515, 5.203], [4.553, 12.573, 8.508], [5.184, 6.672, 10.176], [4.976, 3.792, 13.105], [1.227, 0.031, 7.805], [8.013, 7.226, 12.564], [1.439, 1.553, 4.436], [3.963, 13.466, 0.699], [11.836, 8.162, 6.565], [7.37, 0.684, 10.279], [13.149, 2.779, 9.937], [6.337, 1.295, 6.752], [5.853, 9.795, 6.338], [3.706, 9.272, 1.766], [12.622, 5.549, 3.666], [11.857, 12.004, 9.344], [5.79, 12.481, 13.187], [1.794, 2.624, 0.68], [2.639, 11.393, 4.93], [8.562, 1.815, 6.005], [7.366, 6.235, 5.411], [12.829, 9.802, 3.194], [4.493, 3.604, 4.454], [11.0, 1.974, 3.812], [3.382, 1.264, 10.598], [10.127, 4.77, 7.347], [13.07, 3.44, 0.596], [6.128, 5.782, 2.01], [9.525, 10.881, 6.782], [10.772, 4.94, 11.181]]}}, "notes_on_the_results": {"why_null": "Values of r2scan_gap_ev and hse06_gap_ev that aren't known to be sound are left out."}, "run_times": ["the first learned potential's quench at 0.5 K/ps in LAMMPS, 4 melts to a run, 4 runs (400 atoms): 4,205 to 4,381 s each on 4 vCPUs (Intel Xeon).", "the second learned potential's quench at 0.5 K/ps in LAMMPS, 16 melts to a run: 7,398 s on 16 vCPUs (AMD EPYC).", "the second learned potential's quench of small cells in LAMMPS, 6 cells to a run: 102 s on 8 vCPUs (Intel Xeon).", "r²SCAN-D3 relaxation of the atoms in the DFT code, 6 cells to a run: 326 s on 16 vCPUs (AMD EPYC).", "HSE06 single point, 6 cells to a run: 255 s on 16 vCPUs (Intel Xeon).", "r²SCAN-D3 single point, 6 cells to a run: 75 s on 16 vCPUs (Intel Xeon)."]}